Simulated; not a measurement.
{"series": "Thermal ALD on γ-TiAl(110) with Al(CH3)3 and then H2", "what_changes": "the metal's precursor", "about": "These values are gathered from the members' own records, and the series may have further members that aren't given here. A pair of members is compared in the methods that have both. The methods disagree on it if two put it in opposite orders, each by more than any stated margin, and it's otherwise too close to tell if one is within that margin. Signs are counted likewise. A percentage is null where the mean size is within the margin. Agreement between methods doesn't show that they're right.", "quantities": [{"quantity": "the lowest temperature at which the precursor by itself goes on depositing its metal, or a carbide, nitride, oxide or phosphide of it, in K", "methods_and_checks": ["Our own mean-field simulations of thermal ALD on one face of the film, every 25 °C from 50 to 650 °C, with rate constants from plane-wave DFT: rev-vdW-DF2's structures and vibrations, and each functional's single points. Doses are 10 Pa of the precursor for 2 s and 100 Pa of each co-reactant for 10 s. optB88-vdW is close kin to rev-vdW-DF2, and RPBE has no dispersion, which can give a molecule a false barrier to landing. The model has only the film's own surface and buries free carbon only where a quantity says so, so it can miss the decomposition that ends a real window. It assumes that by-products never return, so that an uphill cycle can run, that a dose of Si or B limits itself, and that just one layer of a compound film can react in a cycle, and mixes freely. It also assumes that H and a co-reactant's own species don't crowd the precursor's, though in DFT's layers they do. Many windows rest on that, so a note gives rev-vdW-DF2's value with shared crowding where it differs. Each cycle has its own list of steps, whose choice can change a carbon-bearing precursor's growth hundreds of times, and decide whether there is any. A full layer can jam, since a step's products need their whole size in it, which can give a false lack of growth. Growth can be very sensitive to those sizes: making one residue 7% smaller cut one cycle's a hundredfold, and giving fragments that differ only in H their own sizes, in place of one, moved some onsets by over 200 K, in several functionals alike. Growth counts as the film's where it's near its composition, the precursor doesn't go on depositing with its residues, and no one foreign solid stays favoured, with over one atom a nm² of its foreign elements on the face, through all the doses (in unlimited growth, the precursor's) of the last cycle, or of most of the last ones where they swing. One usually is after some dose, so a real film may be impure. Growth doesn't count as self-limited where a longer dose of the precursor, or of a co-reactant with Al or Zn, was found to raise the deposit steeply, to several layers. All four functionals put every checked deposition from a halide, a carbonyl or RuO4 too far uphill, by about half of its enthalpy's mean size, so a lack of growth, or etching, may be false even where they agree. This model missed our pass mark against published processes (70% of each outcome right, and temperatures within 50 K, better than guessing their median and 75% in order). So did an earlier version, whose cases guided its changes. It ran at its own doses, on flat faces, and is fitted to no case, but wasn't built blind to any. Growth counted, self-limited or not, at any temperature that the paper tried, unless one foreign solid stayed favoured. The figures are rev-vdW-DF2's. Its new cases are too few for a pass. Of 6 processes that grew the metal, it grew it in 3, but all of those are just old cases with one more dose. In 6 that grew an oxide or a nitride, it grew no metal, but nothing else either. For 7 precursors, its temperatures of decomposition were a mean 219 K from the published ones (42% of the absolute temperature; +162 K with its sign), or 120 K (23%; +40 K) if their carbon can become graphite, against 85 K for guessing their median. Many of the published ones are only upper bounds, and one is disputed. On the old cases, which are no test of the changes, it grew the metal in 19 of the 24 that did (RPBE in 4, and rev-vdW-DF2 in 2 if every adsorbate crowds every other), and wrongly in 3 of the 11 that didn't. It was off by 78 K (16%; +58 K) in 18 lowest reported temperatures of growth, against 47 K for guessing, and by 267 K (50%; +255 K) in 8 of decomposition, or 126 K (24%; +37 K) with graphite, against 86 K. Temperatures outside 50 to 650 °C count as those ends, and without graphite 9 of the 15 precursors didn't decompose below 650 °C. Most of the processes that grew the metal burn the ligands of Ru, Rh or Ir, and none confirms the model's growth from a chloride, or of a silicide or an aluminide. The model also missed our pass mark on published processes for Co, Cu, Ni, Pt, W and four nitrides, with no silicide or aluminide among them. They were listed beforehand, but the model was then changed after runs on closely related cycles, and a few weren't calculated. In rev-vdW-DF2 it grew the metal in 13 of 15 that did (7 if every adsorbate crowds every other, and 4 in RPBE), though two of those were only a Cu precursor's own decomposition. The count stayed at 13 until more of nitrogen's steps were added, which made it 14, but that came after these results had been seen, so the gain is no test. It grew the metal in just 2 of 12 more that had been set aside as poorer tests. It grew a conducting nitride in 2 of 10 that did, and only from 450 °C. Of 28 that gave an oxide, another nitride or nothing, it wrongly grew the conductor in 11 (4 with that crowding), and nothing in 14. With O₂ or O₃ as the only co-reactant, all 12 processes of Co, Cu, Ni and W really gave oxides, but it gave the metal in 7. It was off by a mean 122 K (23% of the absolute temperature; +89 K with its sign) in 11 lowest reported temperatures of growth, most of all on the nitrides, against 79 K for guessing their median. In 11 temperatures of decomposition, many only bounds and none on Cu or Ni, it was off by 264 K (51%; +264 K), or 135 K (26%; +84 K) with graphite, against 66 K. Those figures count as 650 °C the 2 that didn't grow below that, and the 7 that didn't decompose (1 with graphite)."], "members": [{"member": "Ti(C6H6)2", "note": "No temperature can be given in rev-vdW-DF2, r²SCAN+rVV10, optB88-vdW and RPBE. The precursor's carbon has no sink in the model's main runs, so any that stays shuts the face, and limits the growth by assumption. A lack of deposition by the precursor alone, or a window's upper end, is therefore no sign that it's stable. In the other limit, if its carbon can also become graphite with no barrier, which may be too easy, the precursor alone first goes on depositing at 325 °C in rev-vdW-DF2. Only bare C atoms and chains become graphite, so any other fragments can jam the face, and delay that by over 100 K. Near or below the simulated amounts of C*, DFT's layers rebuild the face or react, so their saturation is unsure, and a real face may go on reacting."}, {"member": "Ti(CH3)Cl3", "note": "No temperature can be given in rev-vdW-DF2 and optB88-vdW. With shared crowding, 523 K. Any metal from the precursor by itself grows at this compound face's rates, though it would soon cover the face, so such growth may be false. The precursor's carbon has no sink in the model's main runs, so any that stays shuts the face, and limits the growth by assumption. A lack of deposition by the precursor alone, or a window's upper end, is therefore no sign that it's stable. In the other limit, if its carbon can also become graphite with no barrier, which may be too easy, the precursor alone first goes on depositing at 175 °C in rev-vdW-DF2. Only bare C atoms and chains become graphite, so any other fragments can jam the face, and delay that by over 100 K. TiCl3 leaves as fast as its vapour pressure in the model allows at 200 °C in r²SCAN+rVV10. That rate is an upper bound, and the pressure can be several powers of ten off, so any etching, onset or end of growth there is unsure. Near or below the simulated amounts of C*, DFT's layers rebuild the face or react, so their saturation is unsure, and a real face may go on reacting."}, {"member": "Ti(CH3CH(CH3)O)4", "note": "No temperature can be given in rev-vdW-DF2, r²SCAN+rVV10, optB88-vdW and RPBE. The precursor's carbon has no sink in the model's main runs, so any that stays shuts the face, and limits the growth by assumption. A lack of deposition by the precursor alone, or a window's upper end, is therefore no sign that it's stable. In the other limit, if its carbon can also become graphite with no barrier, which may be too easy, the precursor alone still stops up to 650 °C in rev-vdW-DF2. Other residues, or fragments that don't reach bare C, can still shut the face, so that is no sign of stability either. Near or below the simulated amounts of C* and O*, DFT's layers rebuild the face or react, so their saturation is unsure, and a real face may go on reacting."}, {"member": "Ti(N(CH3)2)2Cl2", "note": "No temperature can be given in r²SCAN+rVV10 and RPBE. With shared crowding, 648 K. Any metal from the precursor by itself grows at this compound face's rates, though it would soon cover the face, so such growth may be false. The precursor's carbon has no sink in the model's main runs, so any that stays shuts the face, and limits the growth by assumption. A lack of deposition by the precursor alone, or a window's upper end, is therefore no sign that it's stable. In the other limit, if its carbon can also become graphite with no barrier, which may be too easy, the precursor alone first goes on depositing at 400 °C in rev-vdW-DF2. Only bare C atoms and chains become graphite, so any other fragments can jam the face, and delay that by over 100 K. Near or below the simulated amounts of C*, DFT's layers rebuild the face or react, so their saturation is unsure, and a real face may go on reacting.", "rev-vdW-DF2": 873.0, "optB88-vdW": 773.0}, {"member": "Ti(N(CH3)2)3Cp", "note": "No temperature can be given in rev-vdW-DF2, r²SCAN+rVV10, optB88-vdW and RPBE. The precursor's carbon has no sink in the model's main runs, so any that stays shuts the face, and limits the growth by assumption. A lack of deposition by the precursor alone, or a window's upper end, is therefore no sign that it's stable. In the other limit, if its carbon can also become graphite with no barrier, which may be too easy, the precursor alone still stops up to 650 °C in rev-vdW-DF2. Other residues, or fragments that don't reach bare C, can still shut the face, so that is no sign of stability either. Near or below the simulated amounts of C*, DFT's layers rebuild the face or react, so their saturation is unsure, and a real face may go on reacting."}, {"member": "Ti(N(CH3)2)4", "note": "No temperature can be given in rev-vdW-DF2, r²SCAN+rVV10, optB88-vdW and RPBE. The precursor's carbon has no sink in the model's main runs, so any that stays shuts the face, and limits the growth by assumption. A lack of deposition by the precursor alone, or a window's upper end, is therefore no sign that it's stable. In the other limit, if its carbon can also become graphite with no barrier, which may be too easy, the precursor alone still stops up to 650 °C in rev-vdW-DF2. Other residues, or fragments that don't reach bare C, can still shut the face, so that is no sign of stability either. Near or below the simulated amounts of C*, DFT's layers rebuild the face or react, so their saturation is unsure, and a real face may go on reacting."}, {"member": "TiBr4", "note": "None up to 923 K in rev-vdW-DF2, r²SCAN+rVV10, optB88-vdW and RPBE. TiBr3 leaves as fast as its vapour pressure in the model allows at 200 °C in r²SCAN+rVV10; 200 to 225 °C in optB88-vdW. That rate is an upper bound, and the pressure can be several powers of ten off, so any etching, onset or end of growth there is unsure."}, {"member": "TiCl4", "note": "None up to 923 K in rev-vdW-DF2, r²SCAN+rVV10, optB88-vdW and RPBE. TiCl3 leaves as fast as its vapour pressure in the model allows at 175 to 200 °C in rev-vdW-DF2; 200 °C in r²SCAN+rVV10; 225 °C in optB88-vdW. That rate is an upper bound, and the pressure can be several powers of ten off, so any etching, onset or end of growth there is unsure. Near or below the simulated amounts of Cl*, DFT's layers rebuild the face or react, so their saturation is unsure, and a real face may go on reacting."}, {"member": "TiCpCl3", "note": "No temperature can be given in rev-vdW-DF2, r²SCAN+rVV10, optB88-vdW and RPBE. The precursor's carbon has no sink in the model's main runs, so any that stays shuts the face, and limits the growth by assumption. A lack of deposition by the precursor alone, or a window's upper end, is therefore no sign that it's stable. In the other limit, if its carbon can also become graphite with no barrier, which may be too easy, the precursor alone first goes on depositing at 425 °C in rev-vdW-DF2. Only bare C atoms and chains become graphite, so any other fragments can jam the face, and delay that by over 100 K."}, {"member": "TiF4", "note": "None up to 923 K in rev-vdW-DF2, r²SCAN+rVV10, optB88-vdW and RPBE. AlF or AlF3 or TiF3 leaves as fast as its vapour pressure in the model allows at 275 to 300 and 375 °C in rev-vdW-DF2; 375 to 450 and 500 °C in r²SCAN+rVV10; 325 to 350 °C in optB88-vdW. That rate is an upper bound, and the pressure can be several powers of ten off, so any etching, onset or end of growth there is unsure."}, {"member": "TiI4", "note": "None up to 923 K in rev-vdW-DF2, r²SCAN+rVV10, optB88-vdW and RPBE. TiI3 (which is assumed to be as volatile as TiBr3) leaves as fast as its vapour pressure in the model allows at 200 to 225 °C in r²SCAN+rVV10; 200 to 225 °C in optB88-vdW. That rate is an upper bound, and the pressure can be several powers of ten off, so any etching, onset or end of growth there is unsure."}]}, {"quantity": "the lowest temperature at which one dose of the precursor by itself leaves a C atom a nm² in broken ligands, in K", "methods_and_checks": ["Our own mean-field simulations of thermal ALD on one face of the film, every 25 °C from 50 to 650 °C, with rate constants from plane-wave DFT: rev-vdW-DF2's structures and vibrations, and each functional's single points. Doses are 10 Pa of the precursor for 2 s and 100 Pa of each co-reactant for 10 s. optB88-vdW is close kin to rev-vdW-DF2, and RPBE has no dispersion, which can give a molecule a false barrier to landing. The model has only the film's own surface and buries free carbon only where a quantity says so, so it can miss the decomposition that ends a real window. It assumes that by-products never return, so that an uphill cycle can run, that a dose of Si or B limits itself, and that just one layer of a compound film can react in a cycle, and mixes freely. It also assumes that H and a co-reactant's own species don't crowd the precursor's, though in DFT's layers they do. Many windows rest on that, so a note gives rev-vdW-DF2's value with shared crowding where it differs. Each cycle has its own list of steps, whose choice can change a carbon-bearing precursor's growth hundreds of times, and decide whether there is any. A full layer can jam, since a step's products need their whole size in it, which can give a false lack of growth. Growth can be very sensitive to those sizes: making one residue 7% smaller cut one cycle's a hundredfold, and giving fragments that differ only in H their own sizes, in place of one, moved some onsets by over 200 K, in several functionals alike. Growth counts as the film's where it's near its composition, the precursor doesn't go on depositing with its residues, and no one foreign solid stays favoured, with over one atom a nm² of its foreign elements on the face, through all the doses (in unlimited growth, the precursor's) of the last cycle, or of most of the last ones where they swing. One usually is after some dose, so a real film may be impure. Growth doesn't count as self-limited where a longer dose of the precursor, or of a co-reactant with Al or Zn, was found to raise the deposit steeply, to several layers. All four functionals put every checked deposition from a halide, a carbonyl or RuO4 too far uphill, by about half of its enthalpy's mean size, so a lack of growth, or etching, may be false even where they agree. This model missed our pass mark against published processes (70% of each outcome right, and temperatures within 50 K, better than guessing their median and 75% in order). So did an earlier version, whose cases guided its changes. It ran at its own doses, on flat faces, and is fitted to no case, but wasn't built blind to any. Growth counted, self-limited or not, at any temperature that the paper tried, unless one foreign solid stayed favoured. The figures are rev-vdW-DF2's. Its new cases are too few for a pass. Of 6 processes that grew the metal, it grew it in 3, but all of those are just old cases with one more dose. In 6 that grew an oxide or a nitride, it grew no metal, but nothing else either. For 7 precursors, its temperatures of decomposition were a mean 219 K from the published ones (42% of the absolute temperature; +162 K with its sign), or 120 K (23%; +40 K) if their carbon can become graphite, against 85 K for guessing their median. Many of the published ones are only upper bounds, and one is disputed. On the old cases, which are no test of the changes, it grew the metal in 19 of the 24 that did (RPBE in 4, and rev-vdW-DF2 in 2 if every adsorbate crowds every other), and wrongly in 3 of the 11 that didn't. It was off by 78 K (16%; +58 K) in 18 lowest reported temperatures of growth, against 47 K for guessing, and by 267 K (50%; +255 K) in 8 of decomposition, or 126 K (24%; +37 K) with graphite, against 86 K. Temperatures outside 50 to 650 °C count as those ends, and without graphite 9 of the 15 precursors didn't decompose below 650 °C. Most of the processes that grew the metal burn the ligands of Ru, Rh or Ir, and none confirms the model's growth from a chloride, or of a silicide or an aluminide. The model also missed our pass mark on published processes for Co, Cu, Ni, Pt, W and four nitrides, with no silicide or aluminide among them. They were listed beforehand, but the model was then changed after runs on closely related cycles, and a few weren't calculated. In rev-vdW-DF2 it grew the metal in 13 of 15 that did (7 if every adsorbate crowds every other, and 4 in RPBE), though two of those were only a Cu precursor's own decomposition. The count stayed at 13 until more of nitrogen's steps were added, which made it 14, but that came after these results had been seen, so the gain is no test. It grew the metal in just 2 of 12 more that had been set aside as poorer tests. It grew a conducting nitride in 2 of 10 that did, and only from 450 °C. Of 28 that gave an oxide, another nitride or nothing, it wrongly grew the conductor in 11 (4 with that crowding), and nothing in 14. With O₂ or O₃ as the only co-reactant, all 12 processes of Co, Cu, Ni and W really gave oxides, but it gave the metal in 7. It was off by a mean 122 K (23% of the absolute temperature; +89 K with its sign) in 11 lowest reported temperatures of growth, most of all on the nitrides, against 79 K for guessing their median. In 11 temperatures of decomposition, many only bounds and none on Cu or Ni, it was off by 264 K (51%; +264 K), or 135 K (26%; +84 K) with graphite, against 66 K. Those figures count as 650 °C the 2 that didn't grow below that, and the 7 that didn't decompose (1 with graphite)."], "members": [{"member": "Ti(C6H6)2", "note": "None up to 923 K in RPBE. Perhaps lower in rev-vdW-DF2, r²SCAN+rVV10 and optB88-vdW. The precursor's carbon has no sink in the model's main runs, so any that stays shuts the face, and limits the growth by assumption. A lack of deposition by the precursor alone, or a window's upper end, is therefore no sign that it's stable. In the other limit, if its carbon can also become graphite with no barrier, which may be too easy, the precursor alone first goes on depositing at 325 °C in rev-vdW-DF2. Only bare C atoms and chains become graphite, so any other fragments can jam the face, and delay that by over 100 K. Near or below the simulated amounts of C*, DFT's layers rebuild the face or react, so their saturation is unsure, and a real face may go on reacting.", "rev-vdW-DF2": 323.0, "r²SCAN+rVV10": 323.0, "optB88-vdW": 323.0}, {"member": "Ti(CH3)Cl3", "note": "Any metal from the precursor by itself grows at this compound face's rates, though it would soon cover the face, so such growth may be false. The precursor's carbon has no sink in the model's main runs, so any that stays shuts the face, and limits the growth by assumption. A lack of deposition by the precursor alone, or a window's upper end, is therefore no sign that it's stable. In the other limit, if its carbon can also become graphite with no barrier, which may be too easy, the precursor alone first goes on depositing at 175 °C in rev-vdW-DF2. Only bare C atoms and chains become graphite, so any other fragments can jam the face, and delay that by over 100 K. TiCl3 leaves as fast as its vapour pressure in the model allows at 200 °C in r²SCAN+rVV10. That rate is an upper bound, and the pressure can be several powers of ten off, so any etching, onset or end of growth there is unsure. Near or below the simulated amounts of C*, DFT's layers rebuild the face or react, so their saturation is unsure, and a real face may go on reacting."}, {"member": "Ti(CH3CH(CH3)O)4", "note": "None up to 923 K in RPBE. With shared crowding, 348 K. The precursor's carbon has no sink in the model's main runs, so any that stays shuts the face, and limits the growth by assumption. A lack of deposition by the precursor alone, or a window's upper end, is therefore no sign that it's stable. In the other limit, if its carbon can also become graphite with no barrier, which may be too easy, the precursor alone still stops up to 650 °C in rev-vdW-DF2. Other residues, or fragments that don't reach bare C, can still shut the face, so that is no sign of stability either. Near or below the simulated amounts of C* and O*, DFT's layers rebuild the face or react, so their saturation is unsure, and a real face may go on reacting.", "rev-vdW-DF2": 498.0, "r²SCAN+rVV10": 573.0, "optB88-vdW": 523.0}, {"member": "Ti(N(CH3)2)2Cl2", "note": "None up to 923 K in RPBE. Perhaps lower in rev-vdW-DF2, r²SCAN+rVV10 and optB88-vdW. Any metal from the precursor by itself grows at this compound face's rates, though it would soon cover the face, so such growth may be false. The precursor's carbon has no sink in the model's main runs, so any that stays shuts the face, and limits the growth by assumption. A lack of deposition by the precursor alone, or a window's upper end, is therefore no sign that it's stable. In the other limit, if its carbon can also become graphite with no barrier, which may be too easy, the precursor alone first goes on depositing at 400 °C in rev-vdW-DF2. Only bare C atoms and chains become graphite, so any other fragments can jam the face, and delay that by over 100 K. Near or below the simulated amounts of C*, DFT's layers rebuild the face or react, so their saturation is unsure, and a real face may go on reacting.", "rev-vdW-DF2": 323.0, "r²SCAN+rVV10": 323.0, "optB88-vdW": 323.0}, {"member": "Ti(N(CH3)2)3Cp", "note": "None up to 923 K in RPBE. Perhaps lower in rev-vdW-DF2 and r²SCAN+rVV10. With shared crowding, 348 K. The precursor's carbon has no sink in the model's main runs, so any that stays shuts the face, and limits the growth by assumption. A lack of deposition by the precursor alone, or a window's upper end, is therefore no sign that it's stable. In the other limit, if its carbon can also become graphite with no barrier, which may be too easy, the precursor alone still stops up to 650 °C in rev-vdW-DF2. Other residues, or fragments that don't reach bare C, can still shut the face, so that is no sign of stability either. Near or below the simulated amounts of C*, DFT's layers rebuild the face or react, so their saturation is unsure, and a real face may go on reacting.", "rev-vdW-DF2": 323.0, "r²SCAN+rVV10": 323.0, "optB88-vdW": 348.0}, {"member": "Ti(N(CH3)2)4", "note": "None up to 923 K in RPBE. The precursor's carbon has no sink in the model's main runs, so any that stays shuts the face, and limits the growth by assumption. A lack of deposition by the precursor alone, or a window's upper end, is therefore no sign that it's stable. In the other limit, if its carbon can also become graphite with no barrier, which may be too easy, the precursor alone still stops up to 650 °C in rev-vdW-DF2. Other residues, or fragments that don't reach bare C, can still shut the face, so that is no sign of stability either. Near or below the simulated amounts of C*, DFT's layers rebuild the face or react, so their saturation is unsure, and a real face may go on reacting."}, {"member": "TiCpCl3", "note": "None up to 923 K in RPBE. With shared crowding, 698 K. The precursor's carbon has no sink in the model's main runs, so any that stays shuts the face, and limits the growth by assumption. A lack of deposition by the precursor alone, or a window's upper end, is therefore no sign that it's stable. In the other limit, if its carbon can also become graphite with no barrier, which may be too easy, the precursor alone first goes on depositing at 425 °C in rev-vdW-DF2. Only bare C atoms and chains become graphite, so any other fragments can jam the face, and delay that by over 100 K.", "rev-vdW-DF2": 548.0, "r²SCAN+rVV10": 573.0, "optB88-vdW": 573.0}]}, {"quantity": "the lowest temperature at which the precursor by itself goes on depositing if its carbon can also become graphite with no barrier, in K", "methods_and_checks": ["Our own mean-field simulations of thermal ALD on one face of the film, every 25 °C from 50 to 650 °C, with rate constants from plane-wave DFT: rev-vdW-DF2's structures and vibrations, and each functional's single points. Doses are 10 Pa of the precursor for 2 s and 100 Pa of each co-reactant for 10 s. optB88-vdW is close kin to rev-vdW-DF2, and RPBE has no dispersion, which can give a molecule a false barrier to landing. The model has only the film's own surface and buries free carbon only where a quantity says so, so it can miss the decomposition that ends a real window. It assumes that by-products never return, so that an uphill cycle can run, that a dose of Si or B limits itself, and that just one layer of a compound film can react in a cycle, and mixes freely. It also assumes that H and a co-reactant's own species don't crowd the precursor's, though in DFT's layers they do. Many windows rest on that, so a note gives rev-vdW-DF2's value with shared crowding where it differs. Each cycle has its own list of steps, whose choice can change a carbon-bearing precursor's growth hundreds of times, and decide whether there is any. A full layer can jam, since a step's products need their whole size in it, which can give a false lack of growth. Growth can be very sensitive to those sizes: making one residue 7% smaller cut one cycle's a hundredfold, and giving fragments that differ only in H their own sizes, in place of one, moved some onsets by over 200 K, in several functionals alike. Growth counts as the film's where it's near its composition, the precursor doesn't go on depositing with its residues, and no one foreign solid stays favoured, with over one atom a nm² of its foreign elements on the face, through all the doses (in unlimited growth, the precursor's) of the last cycle, or of most of the last ones where they swing. One usually is after some dose, so a real film may be impure. Growth doesn't count as self-limited where a longer dose of the precursor, or of a co-reactant with Al or Zn, was found to raise the deposit steeply, to several layers. All four functionals put every checked deposition from a halide, a carbonyl or RuO4 too far uphill, by about half of its enthalpy's mean size, so a lack of growth, or etching, may be false even where they agree. This model missed our pass mark against published processes (70% of each outcome right, and temperatures within 50 K, better than guessing their median and 75% in order). So did an earlier version, whose cases guided its changes. It ran at its own doses, on flat faces, and is fitted to no case, but wasn't built blind to any. Growth counted, self-limited or not, at any temperature that the paper tried, unless one foreign solid stayed favoured. The figures are rev-vdW-DF2's. Its new cases are too few for a pass. Of 6 processes that grew the metal, it grew it in 3, but all of those are just old cases with one more dose. In 6 that grew an oxide or a nitride, it grew no metal, but nothing else either. For 7 precursors, its temperatures of decomposition were a mean 219 K from the published ones (42% of the absolute temperature; +162 K with its sign), or 120 K (23%; +40 K) if their carbon can become graphite, against 85 K for guessing their median. Many of the published ones are only upper bounds, and one is disputed. On the old cases, which are no test of the changes, it grew the metal in 19 of the 24 that did (RPBE in 4, and rev-vdW-DF2 in 2 if every adsorbate crowds every other), and wrongly in 3 of the 11 that didn't. It was off by 78 K (16%; +58 K) in 18 lowest reported temperatures of growth, against 47 K for guessing, and by 267 K (50%; +255 K) in 8 of decomposition, or 126 K (24%; +37 K) with graphite, against 86 K. Temperatures outside 50 to 650 °C count as those ends, and without graphite 9 of the 15 precursors didn't decompose below 650 °C. Most of the processes that grew the metal burn the ligands of Ru, Rh or Ir, and none confirms the model's growth from a chloride, or of a silicide or an aluminide. The model also missed our pass mark on published processes for Co, Cu, Ni, Pt, W and four nitrides, with no silicide or aluminide among them. They were listed beforehand, but the model was then changed after runs on closely related cycles, and a few weren't calculated. In rev-vdW-DF2 it grew the metal in 13 of 15 that did (7 if every adsorbate crowds every other, and 4 in RPBE), though two of those were only a Cu precursor's own decomposition. The count stayed at 13 until more of nitrogen's steps were added, which made it 14, but that came after these results had been seen, so the gain is no test. It grew the metal in just 2 of 12 more that had been set aside as poorer tests. It grew a conducting nitride in 2 of 10 that did, and only from 450 °C. Of 28 that gave an oxide, another nitride or nothing, it wrongly grew the conductor in 11 (4 with that crowding), and nothing in 14. With O₂ or O₃ as the only co-reactant, all 12 processes of Co, Cu, Ni and W really gave oxides, but it gave the metal in 7. It was off by a mean 122 K (23% of the absolute temperature; +89 K with its sign) in 11 lowest reported temperatures of growth, most of all on the nitrides, against 79 K for guessing their median. In 11 temperatures of decomposition, many only bounds and none on Cu or Ni, it was off by 264 K (51%; +264 K), or 135 K (26%; +84 K) with graphite, against 66 K. Those figures count as 650 °C the 2 that didn't grow below that, and the 7 that didn't decompose (1 with graphite)."], "members": [{"member": "Ti(C6H6)2", "note": "No temperature can be given in RPBE. With shared crowding, 648 K. The precursor's carbon has no sink in the model's main runs, so any that stays shuts the face, and limits the growth by assumption. A lack of deposition by the precursor alone, or a window's upper end, is therefore no sign that it's stable. In the other limit, if its carbon can also become graphite with no barrier, which may be too easy, the precursor alone first goes on depositing at 325 °C in rev-vdW-DF2. Only bare C atoms and chains become graphite, so any other fragments can jam the face, and delay that by over 100 K. Near or below the simulated amounts of C*, DFT's layers rebuild the face or react, so their saturation is unsure, and a real face may go on reacting.", "rev-vdW-DF2": 598.0, "r²SCAN+rVV10": 648.0, "optB88-vdW": 598.0}, {"member": "Ti(CH3)Cl3", "note": "With shared crowding, 498 K. Any metal from the precursor by itself grows at this compound face's rates, though it would soon cover the face, so such growth may be false. The precursor's carbon has no sink in the model's main runs, so any that stays shuts the face, and limits the growth by assumption. A lack of deposition by the precursor alone, or a window's upper end, is therefore no sign that it's stable. In the other limit, if its carbon can also become graphite with no barrier, which may be too easy, the precursor alone first goes on depositing at 175 °C in rev-vdW-DF2. Only bare C atoms and chains become graphite, so any other fragments can jam the face, and delay that by over 100 K. TiCl3 leaves as fast as its vapour pressure in the model allows at 200 °C in r²SCAN+rVV10. That rate is an upper bound, and the pressure can be several powers of ten off, so any etching, onset or end of growth there is unsure. Near or below the simulated amounts of C*, DFT's layers rebuild the face or react, so their saturation is unsure, and a real face may go on reacting.", "rev-vdW-DF2": 448.0, "optB88-vdW": 448.0}, {"member": "Ti(CH3CH(CH3)O)4", "note": "No temperature can be given in rev-vdW-DF2, r²SCAN+rVV10, optB88-vdW and RPBE. The precursor's carbon has no sink in the model's main runs, so any that stays shuts the face, and limits the growth by assumption. A lack of deposition by the precursor alone, or a window's upper end, is therefore no sign that it's stable. In the other limit, if its carbon can also become graphite with no barrier, which may be too easy, the precursor alone still stops up to 650 °C in rev-vdW-DF2. Other residues, or fragments that don't reach bare C, can still shut the face, so that is no sign of stability either. Near or below the simulated amounts of C* and O*, DFT's layers rebuild the face or react, so their saturation is unsure, and a real face may go on reacting."}, {"member": "Ti(N(CH3)2)2Cl2", "note": "No temperature can be given in RPBE. With shared crowding, 623 K. Any metal from the precursor by itself grows at this compound face's rates, though it would soon cover the face, so such growth may be false. The precursor's carbon has no sink in the model's main runs, so any that stays shuts the face, and limits the growth by assumption. A lack of deposition by the precursor alone, or a window's upper end, is therefore no sign that it's stable. In the other limit, if its carbon can also become graphite with no barrier, which may be too easy, the precursor alone first goes on depositing at 400 °C in rev-vdW-DF2. Only bare C atoms and chains become graphite, so any other fragments can jam the face, and delay that by over 100 K. Near or below the simulated amounts of C*, DFT's layers rebuild the face or react, so their saturation is unsure, and a real face may go on reacting.", "rev-vdW-DF2": 673.0, "r²SCAN+rVV10": 798.0, "optB88-vdW": 648.0}, {"member": "Ti(N(CH3)2)3Cp", "note": "No temperature can be given in rev-vdW-DF2, r²SCAN+rVV10, optB88-vdW and RPBE. The precursor's carbon has no sink in the model's main runs, so any that stays shuts the face, and limits the growth by assumption. A lack of deposition by the precursor alone, or a window's upper end, is therefore no sign that it's stable. In the other limit, if its carbon can also become graphite with no barrier, which may be too easy, the precursor alone still stops up to 650 °C in rev-vdW-DF2. Other residues, or fragments that don't reach bare C, can still shut the face, so that is no sign of stability either. Near or below the simulated amounts of C*, DFT's layers rebuild the face or react, so their saturation is unsure, and a real face may go on reacting."}, {"member": "Ti(N(CH3)2)4", "note": "No temperature can be given in rev-vdW-DF2, r²SCAN+rVV10, optB88-vdW and RPBE. The precursor's carbon has no sink in the model's main runs, so any that stays shuts the face, and limits the growth by assumption. A lack of deposition by the precursor alone, or a window's upper end, is therefore no sign that it's stable. In the other limit, if its carbon can also become graphite with no barrier, which may be too easy, the precursor alone still stops up to 650 °C in rev-vdW-DF2. Other residues, or fragments that don't reach bare C, can still shut the face, so that is no sign of stability either. Near or below the simulated amounts of C*, DFT's layers rebuild the face or react, so their saturation is unsure, and a real face may go on reacting."}, {"member": "TiCpCl3", "note": "No temperature can be given in RPBE. With shared crowding, 723 K. The precursor's carbon has no sink in the model's main runs, so any that stays shuts the face, and limits the growth by assumption. A lack of deposition by the precursor alone, or a window's upper end, is therefore no sign that it's stable. In the other limit, if its carbon can also become graphite with no barrier, which may be too easy, the precursor alone first goes on depositing at 425 °C in rev-vdW-DF2. Only bare C atoms and chains become graphite, so any other fragments can jam the face, and delay that by over 100 K.", "rev-vdW-DF2": 698.0, "r²SCAN+rVV10": 773.0, "optB88-vdW": 698.0}]}, {"quantity": "the width of the film's window of self-limited growth up to 400 °C, in K (25 for each temperature in it)", "methods_and_checks": ["Our own mean-field simulations of thermal ALD on one face of the film, every 25 °C from 50 to 650 °C, with rate constants from plane-wave DFT: rev-vdW-DF2's structures and vibrations, and each functional's single points. Doses are 10 Pa of the precursor for 2 s and 100 Pa of each co-reactant for 10 s. optB88-vdW is close kin to rev-vdW-DF2, and RPBE has no dispersion, which can give a molecule a false barrier to landing. The model has only the film's own surface and buries free carbon only where a quantity says so, so it can miss the decomposition that ends a real window. It assumes that by-products never return, so that an uphill cycle can run, that a dose of Si or B limits itself, and that just one layer of a compound film can react in a cycle, and mixes freely. It also assumes that H and a co-reactant's own species don't crowd the precursor's, though in DFT's layers they do. Many windows rest on that, so a note gives rev-vdW-DF2's value with shared crowding where it differs. Each cycle has its own list of steps, whose choice can change a carbon-bearing precursor's growth hundreds of times, and decide whether there is any. A full layer can jam, since a step's products need their whole size in it, which can give a false lack of growth. Growth can be very sensitive to those sizes: making one residue 7% smaller cut one cycle's a hundredfold, and giving fragments that differ only in H their own sizes, in place of one, moved some onsets by over 200 K, in several functionals alike. Growth counts as the film's where it's near its composition, the precursor doesn't go on depositing with its residues, and no one foreign solid stays favoured, with over one atom a nm² of its foreign elements on the face, through all the doses (in unlimited growth, the precursor's) of the last cycle, or of most of the last ones where they swing. One usually is after some dose, so a real film may be impure. Growth doesn't count as self-limited where a longer dose of the precursor, or of a co-reactant with Al or Zn, was found to raise the deposit steeply, to several layers. All four functionals put every checked deposition from a halide, a carbonyl or RuO4 too far uphill, by about half of its enthalpy's mean size, so a lack of growth, or etching, may be false even where they agree. This model missed our pass mark against published processes (70% of each outcome right, and temperatures within 50 K, better than guessing their median and 75% in order). So did an earlier version, whose cases guided its changes. It ran at its own doses, on flat faces, and is fitted to no case, but wasn't built blind to any. Growth counted, self-limited or not, at any temperature that the paper tried, unless one foreign solid stayed favoured. The figures are rev-vdW-DF2's. Its new cases are too few for a pass. Of 6 processes that grew the metal, it grew it in 3, but all of those are just old cases with one more dose. In 6 that grew an oxide or a nitride, it grew no metal, but nothing else either. For 7 precursors, its temperatures of decomposition were a mean 219 K from the published ones (42% of the absolute temperature; +162 K with its sign), or 120 K (23%; +40 K) if their carbon can become graphite, against 85 K for guessing their median. Many of the published ones are only upper bounds, and one is disputed. On the old cases, which are no test of the changes, it grew the metal in 19 of the 24 that did (RPBE in 4, and rev-vdW-DF2 in 2 if every adsorbate crowds every other), and wrongly in 3 of the 11 that didn't. It was off by 78 K (16%; +58 K) in 18 lowest reported temperatures of growth, against 47 K for guessing, and by 267 K (50%; +255 K) in 8 of decomposition, or 126 K (24%; +37 K) with graphite, against 86 K. Temperatures outside 50 to 650 °C count as those ends, and without graphite 9 of the 15 precursors didn't decompose below 650 °C. Most of the processes that grew the metal burn the ligands of Ru, Rh or Ir, and none confirms the model's growth from a chloride, or of a silicide or an aluminide. The model also missed our pass mark on published processes for Co, Cu, Ni, Pt, W and four nitrides, with no silicide or aluminide among them. They were listed beforehand, but the model was then changed after runs on closely related cycles, and a few weren't calculated. In rev-vdW-DF2 it grew the metal in 13 of 15 that did (7 if every adsorbate crowds every other, and 4 in RPBE), though two of those were only a Cu precursor's own decomposition. The count stayed at 13 until more of nitrogen's steps were added, which made it 14, but that came after these results had been seen, so the gain is no test. It grew the metal in just 2 of 12 more that had been set aside as poorer tests. It grew a conducting nitride in 2 of 10 that did, and only from 450 °C. Of 28 that gave an oxide, another nitride or nothing, it wrongly grew the conductor in 11 (4 with that crowding), and nothing in 14. With O₂ or O₃ as the only co-reactant, all 12 processes of Co, Cu, Ni and W really gave oxides, but it gave the metal in 7. It was off by a mean 122 K (23% of the absolute temperature; +89 K with its sign) in 11 lowest reported temperatures of growth, most of all on the nitrides, against 79 K for guessing their median. In 11 temperatures of decomposition, many only bounds and none on Cu or Ni, it was off by 264 K (51%; +264 K), or 135 K (26%; +84 K) with graphite, against 66 K. Those figures count as 650 °C the 2 that didn't grow below that, and the 7 that didn't decompose (1 with graphite)."], "members": [{"member": "Ti(C6H6)2", "note": "The precursor's carbon has no sink in the model's main runs, so any that stays shuts the face, and limits the growth by assumption. A lack of deposition by the precursor alone, or a window's upper end, is therefore no sign that it's stable. In the other limit, if its carbon can also become graphite with no barrier, which may be too easy, the precursor alone first goes on depositing at 325 °C in rev-vdW-DF2. Only bare C atoms and chains become graphite, so any other fragments can jam the face, and delay that by over 100 K. Near or below the simulated amounts of C*, DFT's layers rebuild the face or react, so their saturation is unsure, and a real face may go on reacting.", "rev-vdW-DF2": 0.0, "r²SCAN+rVV10": 0.0, "optB88-vdW": 0.0, "RPBE": 0.0}, {"member": "Ti(CH3)Cl3", "note": "Any metal from the precursor by itself grows at this compound face's rates, though it would soon cover the face, so such growth may be false. The precursor's carbon has no sink in the model's main runs, so any that stays shuts the face, and limits the growth by assumption. A lack of deposition by the precursor alone, or a window's upper end, is therefore no sign that it's stable. In the other limit, if its carbon can also become graphite with no barrier, which may be too easy, the precursor alone first goes on depositing at 175 °C in rev-vdW-DF2. Only bare C atoms and chains become graphite, so any other fragments can jam the face, and delay that by over 100 K. TiCl3 leaves as fast as its vapour pressure in the model allows at 200 °C in r²SCAN+rVV10. That rate is an upper bound, and the pressure can be several powers of ten off, so any etching, onset or end of growth there is unsure. Near or below the simulated amounts of C*, DFT's layers rebuild the face or react, so their saturation is unsure, and a real face may go on reacting.", "rev-vdW-DF2": 0.0, "r²SCAN+rVV10": 0.0, "optB88-vdW": 0.0, "RPBE": 0.0}, {"member": "Ti(CH3CH(CH3)O)4", "note": "The precursor's carbon has no sink in the model's main runs, so any that stays shuts the face, and limits the growth by assumption. A lack of deposition by the precursor alone, or a window's upper end, is therefore no sign that it's stable. In the other limit, if its carbon can also become graphite with no barrier, which may be too easy, the precursor alone still stops up to 650 °C in rev-vdW-DF2. Other residues, or fragments that don't reach bare C, can still shut the face, so that is no sign of stability either. Near or below the simulated amounts of C* and O*, DFT's layers rebuild the face or react, so their saturation is unsure, and a real face may go on reacting.", "rev-vdW-DF2": 0.0, "r²SCAN+rVV10": 0.0, "optB88-vdW": 0.0, "RPBE": 0.0}, {"member": "Ti(N(CH3)2)2Cl2", "note": "Any metal from the precursor by itself grows at this compound face's rates, though it would soon cover the face, so such growth may be false. The precursor's carbon has no sink in the model's main runs, so any that stays shuts the face, and limits the growth by assumption. A lack of deposition by the precursor alone, or a window's upper end, is therefore no sign that it's stable. In the other limit, if its carbon can also become graphite with no barrier, which may be too easy, the precursor alone first goes on depositing at 400 °C in rev-vdW-DF2. Only bare C atoms and chains become graphite, so any other fragments can jam the face, and delay that by over 100 K. Near or below the simulated amounts of C*, DFT's layers rebuild the face or react, so their saturation is unsure, and a real face may go on reacting.", "rev-vdW-DF2": 0.0, "r²SCAN+rVV10": 0.0, "optB88-vdW": 0.0, "RPBE": 0.0}, {"member": "Ti(N(CH3)2)3Cp", "note": "The precursor's carbon has no sink in the model's main runs, so any that stays shuts the face, and limits the growth by assumption. A lack of deposition by the precursor alone, or a window's upper end, is therefore no sign that it's stable. In the other limit, if its carbon can also become graphite with no barrier, which may be too easy, the precursor alone still stops up to 650 °C in rev-vdW-DF2. Other residues, or fragments that don't reach bare C, can still shut the face, so that is no sign of stability either. Near or below the simulated amounts of C*, DFT's layers rebuild the face or react, so their saturation is unsure, and a real face may go on reacting.", "rev-vdW-DF2": 0.0, "r²SCAN+rVV10": 0.0, "optB88-vdW": 0.0, "RPBE": 0.0}, {"member": "Ti(N(CH3)2)4", "note": "The precursor's carbon has no sink in the model's main runs, so any that stays shuts the face, and limits the growth by assumption. A lack of deposition by the precursor alone, or a window's upper end, is therefore no sign that it's stable. In the other limit, if its carbon can also become graphite with no barrier, which may be too easy, the precursor alone still stops up to 650 °C in rev-vdW-DF2. Other residues, or fragments that don't reach bare C, can still shut the face, so that is no sign of stability either. Near or below the simulated amounts of C*, DFT's layers rebuild the face or react, so their saturation is unsure, and a real face may go on reacting.", "rev-vdW-DF2": 0.0, "r²SCAN+rVV10": 0.0, "optB88-vdW": 0.0, "RPBE": 0.0}, {"member": "TiBr4", "note": "TiBr3 leaves as fast as its vapour pressure in the model allows at 200 and 250 °C in r²SCAN+rVV10; 200 to 225 °C in optB88-vdW. That rate is an upper bound, and the pressure can be several powers of ten off, so any etching, onset or end of growth there is unsure. At 350 to 375 °C in r²SCAN+rVV10; 350 °C in optB88-vdW the cycles don't settle, but swing, and their mean is given. Such swings need the model's uniform layer, and may not be real. Up to 400 °C the film is etched as TiBr3 in only some functionals (325 to 375 °C in r²SCAN+rVV10; 125 to 400 °C in RPBE), so that may be their error. At 125 °C that gas's vapour pressure is about 1e-7 Pa in rev-vdW-DF2, 1e-9 Pa in r²SCAN+rVV10, 1e-9 Pa in optB88-vdW and 1e11 Pa in RPBE. Near or below the simulated amounts of C*, DFT's layers rebuild the face or react, so their saturation is unsure, and a real face may go on reacting.", "rev-vdW-DF2": 0.0, "r²SCAN+rVV10": 0.0, "optB88-vdW": 0.0, "RPBE": 0.0}, {"member": "TiCl4", "note": "TiCl3 leaves as fast as its vapour pressure in the model allows at 175 to 200 °C in rev-vdW-DF2; 200 and 250 to 275 °C in r²SCAN+rVV10; 225 °C in optB88-vdW. That rate is an upper bound, and the pressure can be several powers of ten off, so any etching, onset or end of growth there is unsure. At 350 to 375 °C in r²SCAN+rVV10; 350 °C in optB88-vdW the cycles don't settle, but swing, and their mean is given. Such swings need the model's uniform layer, and may not be real. Up to 400 °C the film is etched as TiCl3 in only some functionals (375 °C in r²SCAN+rVV10; 125 to 400 °C in RPBE), so that may be their error. At 125 °C that gas's vapour pressure is about 1e-8 Pa in rev-vdW-DF2, 1e-9 Pa in r²SCAN+rVV10, 1e-10 Pa in optB88-vdW and 1e8 Pa in RPBE. Near or below the simulated amounts of C* and Cl*, DFT's layers rebuild the face or react, so their saturation is unsure, and a real face may go on reacting.", "rev-vdW-DF2": 0.0, "r²SCAN+rVV10": 0.0, "optB88-vdW": 0.0, "RPBE": 0.0}, {"member": "TiCpCl3", "note": "The precursor's carbon has no sink in the model's main runs, so any that stays shuts the face, and limits the growth by assumption. A lack of deposition by the precursor alone, or a window's upper end, is therefore no sign that it's stable. In the other limit, if its carbon can also become graphite with no barrier, which may be too easy, the precursor alone first goes on depositing at 425 °C in rev-vdW-DF2. Only bare C atoms and chains become graphite, so any other fragments can jam the face, and delay that by over 100 K.", "rev-vdW-DF2": 0.0, "r²SCAN+rVV10": 0.0, "optB88-vdW": 0.0, "RPBE": 0.0}, {"member": "TiF4", "note": "AlF or AlF3 or TiF3 leaves as fast as its vapour pressure in the model allows at 275 to 375 °C in rev-vdW-DF2; 375 to 625 °C in r²SCAN+rVV10; 325 to 400 °C in optB88-vdW. That rate is an upper bound, and the pressure can be several powers of ten off, so any etching, onset or end of growth there is unsure. Up to 400 °C the film is etched as TiF3 in only some functionals (275 to 400 °C in RPBE), so that may be their error. At 275 °C that gas's vapour pressure is about 1e-6 Pa in rev-vdW-DF2, 1e-9 Pa in r²SCAN+rVV10, 1e-7 Pa in optB88-vdW and 1e2 Pa in RPBE. Near or below the simulated amounts of C*, DFT's layers rebuild the face or react, so their saturation is unsure, and a real face may go on reacting.", "rev-vdW-DF2": 0.0, "r²SCAN+rVV10": 0.0, "optB88-vdW": 0.0, "RPBE": 0.0}, {"member": "TiI4", "note": "TiI3 (which is assumed to be as volatile as TiBr3) leaves as fast as its vapour pressure in the model allows at 200 to 225 °C in r²SCAN+rVV10; 200 to 225 °C in optB88-vdW. That rate is an upper bound, and the pressure can be several powers of ten off, so any etching, onset or end of growth there is unsure. Near or below the simulated amounts of C*, DFT's layers rebuild the face or react, so their saturation is unsure, and a real face may go on reacting.", "rev-vdW-DF2": 0.0, "r²SCAN+rVV10": 0.0, "optB88-vdW": 0.0, "RPBE": 0.0}], "agreement": {"margin": 25.0, "all methods but RPBE": {"on_each_member's_sign": {"agree": 0, "disagree": 0, "too_close_to_tell": 11}, "on_each_pair's_order": {"agree": 0, "disagree": 0, "too_close_to_tell": 55}}, "all methods": {"on_each_member's_sign": {"agree": 0, "disagree": 0, "too_close_to_tell": 11}, "on_each_pair's_order": {"agree": 0, "disagree": 0, "too_close_to_tell": 55}}, "r²SCAN+rVV10 against rev-vdW-DF2": {"on_each_member's_sign": {"agree": 0, "disagree": 0, "too_close_to_tell": 11}, "on_each_pair's_order": {"agree": 0, "disagree": 0, "too_close_to_tell": 55}, "mean_difference": 0.0, "mean_absolute_difference_as_percent_of_the_mean_size": null, "mean_absolute_difference_in_changes_between_members_as_percent_of_their_mean_size": null}, "optB88-vdW against rev-vdW-DF2": {"on_each_member's_sign": {"agree": 0, "disagree": 0, "too_close_to_tell": 11}, "on_each_pair's_order": {"agree": 0, "disagree": 0, "too_close_to_tell": 55}, "mean_difference": 0.0, "mean_absolute_difference_as_percent_of_the_mean_size": null, "mean_absolute_difference_in_changes_between_members_as_percent_of_their_mean_size": null}, "RPBE against rev-vdW-DF2": {"on_each_member's_sign": {"agree": 0, "disagree": 0, "too_close_to_tell": 11}, "on_each_pair's_order": {"agree": 0, "disagree": 0, "too_close_to_tell": 55}, "mean_difference": 0.0, "mean_absolute_difference_as_percent_of_the_mean_size": null, "mean_absolute_difference_in_changes_between_members_as_percent_of_their_mean_size": null}}}]}